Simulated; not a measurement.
{"formula": "BaBiO(AsO4)", "space_group": "P-1", "property": "orbital make-up of the electronic states", "method": {"name": "r²SCAN, with Löwdin's projections of the states", "program": "our DFT code", "known_error": "In our tests on 61 crystals, our DFT code and VASP agreed within 0.05 eV on a centre and 1 point on a share nine times in ten, but another choice of orbitals often changes a share by 10 to 60% of itself, and typically moves a centre by 0.1 eV, or by 0.3 for an early metal's d and 0.7 for a metal's p."}, "notes": ["Our DFT code projects the states on free atoms' orbitals, made orthogonal by Löwdin's method, and our own script averages over energy, so counts and shares are approximate.", "A shell's centre is the mean energy of the middle 80% of its filled states, over all its element's atoms, and its marks are the means around their 10% and 90% points. Its count includes its share of the bonds, so a formally empty shell has one too.", "What a shell has below the lowest energy that is counted, as in the 2s bands of N, O and F, is left out, so its count can be short.", "Energies are from the valence-band top, and states are counted down to −12 eV, or −17 for Ba 5p, Bi 6s and As 4s. A shell may have gaps between its marks, so its centre is a mean and needn't be a level. Weight in a distant band can pull a mark far out, and the centre too.", "The shares of the highest filled and the lowest empty state are means over any states that are degenerate with them. Those within 0.3 eV can differ, since a flatter band nearby can outweigh that state.", "The rest of the states lies in shells that aren't named, such as most elements' outer s, or in no orbital, as between the atoms. Most metals' empty p shells aren't projected on, so their neighbours' counts and shares take in part of that weight.", "The empty d shell of Ba is projected on for the shares, and not for the counts.", "The d shell of Ba is wide enough to take in part of the neighbours' states, so its weight in the filled states can be too high.", "These states are calculated without spin–orbit coupling, which would split Ba 5p and Bi 6p.", "The remaining notes are on the crystal's structure and ground state.", "With spin–orbit coupling a gap in r²SCAN is usually too narrow, so it needn't be nearer the real one than the gap without."], "values": {"filled_shells": {"Ba 5p": {"electrons_per_atom": 5.9, "centre_eV": -10.24, "lower_mark_eV": -10.4, "upper_mark_eV": -9.0}, "Bi 6s": {"electrons_per_atom": 1.7, "centre_eV": -7.81, "lower_mark_eV": -9.9, "upper_mark_eV": -0.8}, "Bi 6p": {"electrons_per_atom": 1.4, "centre_eV": -3.02, "lower_mark_eV": -5.8, "upper_mark_eV": -0.6}, "As 4s": {"electrons_per_atom": 0.5, "centre_eV": -8.16, "lower_mark_eV": -9.9, "upper_mark_eV": -7.0}, "As 4p": {"electrons_per_atom": 1.2, "centre_eV": -4.6, "lower_mark_eV": -5.4, "upper_mark_eV": -3.1}, "O 2p": {"electrons_per_atom": 5.1, "centre_eV": -2.22, "lower_mark_eV": -5.8, "upper_mark_eV": -0.7}}, "shares_within_0.3_eV_of_the_valence_band_top_percent": {"O 2p": 72, "Bi 6s": 13, "Bi 6p": 11, "Ba 5d": 1, "the rest": 3}, "shares_within_0.3_eV_of_the_conduction_band_bottom_percent": {"Bi 6p": 51, "O 2p": 15, "As 4s": 6, "Ba 5d": 4, "As 4p": 2, "Bi 6s": 2, "the rest": 20}, "shares_of_the_highest_filled_state_percent": {"O 2p": 67, "Bi 6s": 16, "Bi 6p": 14, "Ba 5d": 1, "the rest": 2}, "shares_of_the_lowest_empty_state_percent": {"Bi 6p": 47, "O 2p": 12, "As 4s": 8, "Ba 5d": 5, "As 4p": 1, "the rest": 26}}, "structure": {"cell": {"a": 6.257, "b": 7.193, "c": 7.257, "alpha": 106.93, "beta": 103.16, "gamma": 108.85}, "sites": [["Ba", "2i", 0.1871, 0.3371, 0.1311], ["Bi", "2i", 0.3872, 0.9521, 0.7444], ["As", "2i", 0.1777, 0.3537, 0.6523], ["O", "2i", 0.0229, 0.6374, 0.2312], ["O", "2i", 0.0423, 0.178, 0.4032], ["O", "2i", 0.2746, 0.9672, 0.9954], ["O", "2i", 0.3414, 0.5939, 0.6507], ["O", "2i", 0.3867, 0.294, 0.7913]], "relaxed_in": "r²SCAN", "starting_structure": "a guess, made by putting other elements into another crystal's structure, and relaxing or resizing it with learned potentials"}, "ground_state": {"method": "r²SCAN", "program": "our DFT code", "energy_above_hull_meV_per_atom": 2, "magnetic_order": "none"}, "notes_on_the_results": {"notes": ["The highest energy at which Ba 5p holds most of the states is −10.07 eV, and the next band begins 0.05 eV above that.", "The remaining notes are on the crystal's structure and ground state.", "Without spin–orbit coupling, a wide gap in r²SCAN of an oxide of Bi is typically within about 10% of the measured edge of absorption."]}, "run_times": {"this_property": ["Our DFT code, r²SCAN single point with density of states, 2 runs (16 atoms, 80 k-points, 810-point k-mesh for the density of states): 43 to 63 s each on 16 vCPUs (AMD EPYC).", "Of these, the runs added for the analysis of the shells (methods run: r²SCAN) used 11 vCPU-minutes.", "Of these, the runs added for the analysis of the band edges (methods run: r²SCAN) used 17 vCPU-minutes.", "A calculation may also rest on runs that weren't added for it."]}}